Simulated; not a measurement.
{"material": "Cmcm ScGe(010) on C2/c VS₄(11-1)", "family": "metals on semiconductors and insulators", "design": {"substrate": "VS4", "film": "ScGe", "fit": 1}, "method": "One abrupt interface between two stoichiometric slabs in vacuum, at 0 K, with the film strained to the substrate. Indices are on the axes of each space group's standard setting. Each crystal was relaxed beforehand in r²SCAN+rVV10 in VASP. The learned potential PET-MAD ranked its faces and endings, and with D3 chose the arrangement, and but for magnetic metals and some other magnets set the film's thinning and inner displacements and each slab's far face, which DFT holds as they are. r²SCAN+rVV10 in our DFT code (PAW, 480 eV, dipole correction) relaxed up to 6 Å on each side of the interface, and the same atoms of each slab alone, for up to three pairs of endings. The values are those of the pair with the highest work of separation less the cost of its two cuts, which is the potential's less what the bare slabs gain in DFT. Band edges are those of the unstrained bulk crystals in HSE06, plus any spin–orbit shift from r²SCAN in VASP, lined up by the atoms' potentials in each slab's middle, and followed to the interface along any field there.", "check_against_measurements": {"summary": "The barriers were compared with published measurements on 249 pairs, whatever face was measured and with a pair's two barriers related by its measured gap, and were 0.45 eV off for electrons and 0.53 for holes (root mean square), with the largest misses on wide gaps. Their differences between two substrates under one metal beat predicting none, though for electrons only narrowly without the gaps of over 5 eV, but those between two metals on one substrate didn't: they were 0.44 eV off against 0.38, though 70% of those measured at 0.2 eV or more had the right sign. The works were compared with those of 62 pairs, mostly from liquid drops on ceramics or glass and then raised by 28% (the median by which the solid metals' calculated surface energies exceed their liquids' measured surface tensions), and were 0.76 J/m² too high on average, most of all on nitrides, SiC and diamond, and their differences were worse than predicting none (1.04 against 0.54 J/m²). The dipole is unchecked. Where two metals' barriers were calculated to differ by 0.65 eV or more, the measured difference was typically a third of that, so a ranking of metals is the calculation's, and may not hold in real contacts. The 25 electron barriers that were calculated at 0.6 eV or less, with 1.5 eV or more for holes, were 0.5 eV too low on average. About a fifth of the library was added after this comparison: most of its magnets, ordered alloys and semimetals, every crystal of over 24 atoms, and those with Pr, Nd or a noble gas. Eleven electron barriers with those metals, seven of them Cr's, were then 0.77 eV off, or 0.43 without Cr on BN, which was 2.2 eV too low. Three more were stopped unfinished.", "properties": {"electron barrier": {"bar": "missed, with an error in a change of substrate of 0.63 eV, against a bar of 0.40 and 1.31 for predicting no change", "least_change_taken_as_resolved": "0.65 eV"}, "hole barrier": {"bar": "missed, with an error in a change of substrate of 0.80 eV, against a bar of 0.40 and 1.71 for predicting no change", "least_change_taken_as_resolved": "0.8 eV"}}, "failed": {"a barrier's change between two metals on one substrate": "an error of 0.44 eV, against a bar of 0.40 and 0.38 for predicting no change", "work of separation": "an error in a change of 1.04 J/m², against a bar of 0.45 and 0.54 for predicting no change"}}, "known_limit": "Against measurements of liquid metals on crystals with a gap, this method's works of separation did worse than predicting no change. They are those of ideal, clean faces, and can be many times the measured ones, above all on diamond, SiC and nitrides.", "warnings": ["Nothing tests how far the two crystals would react in time, or whether this interface could be grown. Other faces, endings or oxygen contents can give very different values."], "caution": "Some of these results are doubtful; see the notes after them.", "substrate": {"formula": "VS4", "space_group": "C2/c", "lattice_lengths_A": [12.632, 10.431, 6.786], "face": "(11-1)", "cells_in_the_ending": 1, "outer_planes_before_relaxing": "S₃, S₂ at 0.6 Å, S₃ at 1.1 Å, V₄ at 1.9 Å", "on_the_relaxed_bare_face": "each element's outermost atom lies at a depth of 0.0 Å for S and 1.9 Å for V", "hse06_gap_eV": 1.56, "r2scan_rvv10_gap_without_spin_orbit_coupling_eV": 1.04, "spin_orbit_coupling_included": false, "bare_ionisation_energy_eV": 5.35, "bare_electron_affinity_eV": 3.8}, "film": {"formula": "ScGe", "space_group": "Cmcm", "lattice_lengths_A": [4.009, 10.064, 3.758], "face": "(010)", "cells_in_the_ending": 1, "outer_planes_before_relaxing": "Sc, Ge at 0.5 Å, Ge at 2.3 Å, Sc at 2.7 Å", "on_the_relaxed_bare_face": "each element's outermost atom lies at a depth of 0.0 Å for Sc and 0.2 Å for Ge", "note": "The lattice lengths are the unstrained crystal's, and the bare levels the strained film's.", "bare_work_function_eV": 2.8}, "fit": "5 cells of ScGe(010) on 1 of VS₄(11-1), with [10-2] along [1-10], in 73.8 Å² and 140 atoms; the film is strained by +2.0% and −3.9% in the plane and +0.4% along its normal", "values": {"electron_barrier_eV": 0.68, "hole_barrier_eV": 0.88, "work_of_separation_J_per_m2": 1.61, "shortest_distance_across_A": 2.4, "interface_dipole_eV": -1.67}, "standard_errors": {}, "definitions": {"electron_barrier_eV": "The substrate's conduction edge less the Fermi level.", "hole_barrier_eV": "The Fermi level less the substrate's valence edge.", "work_of_separation_J_per_m2": "The energy to part the interface into two relaxed slabs, with the film still strained.", "shortest_distance_across_A": "The shortest distance between an atom of the substrate and one of the film.", "interface_dipole_eV": "How far joining raises the film's levels against the substrate's, from where a common vacuum level puts them."}, "search": ["the learned potential PET-MAD, with D3's dispersion, relaxed 32 placings, and has a work of separation of 1.84 J/m² for this one", "VS₄ ends, before relaxing and in one cell of its face, in S₃, S₂ at 0.6 Å, S₃ at 1.1 Å, V₄ at 1.9 Å", "ScGe ends, before relaxing and in one cell of its face, in Sc, Ge at 0.5 Å, Ge at 2.3 Å, Sc at 2.7 Å"], "other_endings": [], "bonding": "shortest distance across 2.40 Å (Sc–S, the film's atom first); contacts within 1.17 times their covalent radii and 0.7 Å of both atoms' shortest: Sc–S 14.9 per nm² at 2.40–3.21 Å", "structure": {"cell_A": [[8.191, 0.0, 0.0], [0.386, 9.016, 0.0], [0.0, 0.0, 50.4]], "symbols": "S S S S S S S S V V V V S S S S S S S S S S S S S S S S V V V V S S S S S S S S S S S S S S S S V V V V S S S S S S S S S S S S S S S S V V V V S S S S S S S S Sc Ge Ge Sc Sc Ge Ge Sc Sc Ge Ge Sc Sc Ge Ge Sc Sc Ge Ge Sc Sc Ge Ge Sc Sc Ge Ge Sc Sc Ge Ge Sc Sc Ge Ge Sc Sc Ge Ge Sc Sc Ge Ge Sc Sc Ge Ge Sc Sc Ge Ge Sc Sc Ge Ge Sc Sc Ge Ge Sc", "substrate_atoms": 80, "positions_from_the_learned_potential_A": [[8.23, 4.47, 7.61], [1.7, 1.77, 7.6], [4.49, 8.75, 7.64], [3.17, 3.03, 8.19], [5.24, 5.63, 8.25], [7.13, 3.15, 8.67], [3.03, 7.84, 8.7], [7.68, 7.79, 8.71], [7.26, 5.57, 9.48], [1.18, 3.15, 9.47], [2.95, 1.05, 9.48], [5.44, 7.63, 9.5], [5.03, 5.41, 10.25], [1.48, 5.37, 10.25], [5.19, 1.03, 10.28], [7.47, 7.57, 10.72], [0.95, 1.18, 10.77], [8.23, 4.45, 11.33], [2.45, 2.43, 11.34], [4.46, 8.75, 11.35], [1.91, 7.7, 13.15], [3.53, 5.01, 13.16], [5.95, 3.01, 13.16], [5.02, 6.27, 13.7], [7.11, 8.91, 13.76], [0.79, 6.42, 14.23], [4.52, 2.08, 14.24], [0.98, 2.04, 14.28], [0.93, 8.84, 15.01], [3.04, 6.4, 15.01], [4.82, 4.32, 15.02], [6.93, 1.88, 15.02], [6.88, 8.68, 15.76], [3.34, 8.64, 15.79], [7.07, 4.29, 15.8], [0.75, 1.81, 16.28], [2.84, 4.45, 16.33], [1.91, 7.71, 16.87], [4.33, 5.71, 16.87], [5.95, 3.01, 16.88], [3.46, 1.95, 18.77], [5.47, 8.28, 18.78], [7.89, 6.27, 18.79], [6.57, 0.52, 19.32], [0.47, 3.16, 19.38], [2.34, 0.67, 19.86], [6.46, 5.34, 19.87], [2.92, 5.31, 19.9], [2.48, 3.09, 20.63], [4.59, 0.65, 20.64], [6.76, 7.58, 20.65], [0.67, 5.15, 20.65], [0.24, 2.93, 21.38], [4.89, 2.89, 21.42], [0.82, 7.56, 21.43], [2.68, 5.08, 21.9], [4.78, 7.71, 21.96], [3.46, 1.96, 22.49], [6.27, 8.97, 22.5], [7.89, 6.28, 22.51], [5.65, 5.71, 24.82], [6.93, 2.82, 24.53], [1.27, 0.93, 24.5], [0.21, 3.97, 25.31], [2.42, 6.76, 24.62], [4.28, 4.26, 25.23], [8.29, 8.85, 25.17], [4.62, 8.72, 25.89], [4.01, 6.47, 26.3], [6.4, 4.03, 26.5], [8.12, 1.89, 26.35], [2.27, 8.48, 26.22], [1.72, 6.21, 26.46], [7.28, 7.88, 28.06], [2.05, 2.14, 27.41], [4.04, 8.27, 27.81], [6.11, 2.02, 27.54], [4.75, 5.05, 28.0], [7.88, 4.8, 28.29], [0.4, 0.14, 27.96], [7.0, 7.71, 42.8], [1.3, 8.62, 42.54], [7.51, 0.5, 40.66], [1.81, 1.4, 40.17], [7.51, 0.5, 37.91], [0.41, 6.81, 37.43], [0.22, 2.3, 35.62], [1.3, 8.61, 35.14], [7.0, 7.72, 32.87], [1.32, 8.6, 32.39], [7.48, 0.56, 30.78], [1.76, 1.36, 29.78], [0.21, 2.31, 42.8], [2.71, 3.21, 42.54], [1.11, 4.1, 40.66], [3.61, 5.01, 40.17], [1.11, 4.1, 37.91], [1.81, 1.4, 37.43], [2.01, 5.91, 35.62], [2.71, 3.2, 35.14], [0.21, 2.31, 32.85], [2.72, 3.2, 32.42], [1.12, 4.0, 30.62], [3.6, 4.98, 30.09], [2.01, 5.91, 42.8], [4.5, 6.81, 42.54], [2.9, 7.71, 40.66], [5.4, 8.61, 40.17], [2.9, 7.71, 37.91], [3.61, 5.01, 37.43], [3.41, 0.5, 35.62], [4.5, 6.81, 35.14], [2.0, 5.89, 32.86], [4.48, 6.84, 32.42], [2.9, 7.68, 30.6], [5.53, 8.59, 29.91], [3.41, 0.5, 42.8], [5.91, 1.4, 42.54], [4.31, 2.3, 40.66], [6.8, 3.2, 40.17], [4.31, 2.3, 37.91], [5.4, 8.61, 37.43], [5.21, 4.1, 35.62], [5.91, 1.4, 35.14], [3.41, 0.5, 32.85], [5.88, 1.43, 32.43], [4.27, 2.26, 30.63], [6.72, 3.2, 29.73], [5.21, 4.11, 42.8], [7.7, 5.01, 42.54], [6.1, 5.91, 40.66], [0.41, 6.81, 40.17], [6.1, 5.91, 37.91], [6.81, 3.2, 37.43], [7.0, 7.71, 35.62], [7.7, 5.0, 35.14], [5.21, 4.11, 32.86], [7.72, 5.0, 32.4], [6.06, 5.9, 30.74], [0.31, 6.71, 29.91]], "relaxed_positions_A": [[8.23, 4.47, 7.61], [1.7, 1.77, 7.6], [4.49, 8.75, 7.64], [3.17, 3.03, 8.19], [5.24, 5.63, 8.25], [7.13, 3.15, 8.67], [3.03, 7.84, 8.7], [7.68, 7.79, 8.71], [7.26, 5.57, 9.48], [1.18, 3.15, 9.47], [2.95, 1.05, 9.48], [5.44, 7.63, 9.5], [5.03, 5.41, 10.25], [1.48, 5.37, 10.25], [5.19, 1.03, 10.28], [7.47, 7.57, 10.72], [0.95, 1.18, 10.77], [8.23, 4.45, 11.33], [2.45, 2.43, 11.34], [4.46, 8.75, 11.35], [1.91, 7.7, 13.15], [3.53, 5.01, 13.16], [5.95, 3.01, 13.16], [5.02, 6.27, 13.7], [7.11, 8.91, 13.76], [0.79, 6.42, 14.23], [4.52, 2.08, 14.24], [0.98, 2.04, 14.28], [0.93, 8.84, 15.01], [3.04, 6.4, 15.01], [4.82, 4.32, 15.02], [6.93, 1.88, 15.02], [6.88, 8.68, 15.76], [3.34, 8.64, 15.79], [7.07, 4.29, 15.8], [0.75, 1.81, 16.28], [2.84, 4.45, 16.33], [1.91, 7.71, 16.87], [4.33, 5.71, 16.87], [5.95, 3.01, 16.88], [3.46, 1.95, 18.77], [5.47, 8.28, 18.78], [7.89, 6.27, 18.79], [6.57, 0.52, 19.32], [0.47, 3.16, 19.38], [2.34, 0.67, 19.86], [6.46, 5.34, 19.87], [2.92, 5.31, 19.9], [2.48, 3.09, 20.63], [4.59, 0.65, 20.64], [6.76, 7.58, 20.65], [0.67, 5.15, 20.65], [0.24, 2.93, 21.38], [4.89, 2.89, 21.42], [0.82, 7.56, 21.43], [2.68, 5.08, 21.9], [4.78, 7.71, 21.96], [3.46, 1.96, 22.49], [6.27, 8.97, 22.5], [7.89, 6.28, 22.51], [5.74, 5.81, 24.94], [6.97, 2.82, 24.53], [1.26, 0.87, 24.48], [0.26, 3.93, 25.34], [2.46, 6.8, 24.73], [4.38, 4.31, 25.15], [8.28, 8.79, 25.19], [4.62, 8.69, 26.05], [4.06, 6.42, 26.39], [6.41, 4.03, 26.57], [8.16, 1.82, 26.35], [2.25, 8.55, 26.33], [1.73, 6.24, 26.54], [7.2, 7.9, 28.19], [2.08, 1.99, 27.39], [4.01, 8.19, 27.97], [6.11, 1.98, 27.48], [4.58, 4.8, 28.06], [7.83, 4.86, 28.27], [0.34, 0.13, 28.06], [6.92, 7.7, 42.97], [1.22, 8.6, 42.71], [7.42, 0.48, 40.83], [1.73, 1.38, 40.34], [7.43, 0.48, 38.08], [0.33, 6.79, 37.6], [0.13, 2.28, 35.79], [1.22, 8.59, 35.31], [6.92, 7.7, 33.04], [1.23, 8.58, 32.55], [7.42, 0.56, 30.9], [1.69, 1.33, 29.9], [0.13, 2.29, 42.97], [2.63, 3.19, 42.71], [1.02, 4.09, 40.83], [3.52, 4.99, 40.34], [1.03, 4.08, 38.08], [1.73, 1.38, 37.6], [1.93, 5.89, 35.79], [2.63, 3.18, 35.31], [0.12, 2.28, 33.05], [2.63, 3.16, 32.57], [1.03, 3.95, 30.76], [3.52, 4.96, 30.21], [1.92, 5.89, 42.97], [4.42, 6.79, 42.71], [2.82, 7.69, 40.83], [5.32, 8.59, 40.34], [2.82, 7.69, 38.08], [3.52, 4.99, 37.6], [3.33, 0.48, 35.79], [4.42, 6.79, 35.31], [1.9, 5.86, 33.03], [4.4, 6.81, 32.56], [2.79, 7.65, 30.73], [5.45, 8.57, 30.07], [3.33, 0.48, 42.97], [5.83, 1.38, 42.71], [4.22, 2.28, 40.83], [6.72, 3.18, 40.34], [4.23, 2.28, 38.08], [5.32, 8.59, 37.6], [5.12, 4.08, 35.79], [5.83, 1.38, 35.31], [3.33, 0.47, 33.02], [5.81, 1.4, 32.57], [4.21, 2.24, 30.77], [6.62, 3.25, 29.73], [5.12, 4.09, 42.97], [7.62, 4.99, 42.71], [6.02, 5.89, 40.83], [0.32, 6.79, 40.34], [6.02, 5.89, 38.08], [6.72, 3.18, 37.6], [6.92, 7.69, 35.79], [7.62, 4.99, 35.31], [5.12, 4.09, 33.02], [7.62, 4.97, 32.52], [5.96, 5.89, 30.87], [0.21, 6.64, 30.01]], "largest_force_eV_per_A": 0.077}, "notes_on_the_results": {"warnings": ["The joined cell has rearranged, moving an atom of S in VS₄ by 2.1 Å, and another search could end elsewhere.", "The crystals have begun to react or mix, and the values include that. These atoms have lost at least half of their shortest bonds to their own crystal, and are bonded to the other: 4 S of VS₄ (from S to Sc)."]}, "run_times": ["structure search with the learned potential PET-MAD and D3 (140 atoms): 499 s on 16 vCPUs (AMD EPYC).", "r²SCAN+rVV10 potentials and edges of a bulk crystal in our DFT code (20 atoms): 10 s on 16 vCPUs (AMD EPYC).", "HSE06 band edges of a bulk crystal in our DFT code (20 atoms): 15 s on 16 vCPUs (AMD EPYC).", "r²SCAN+rVV10 relaxation of a slab in our DFT code, 3 runs (60 to 140 atoms): 48 to 1,659 s each on 16 vCPUs (Intel Xeon).", "r²SCAN+rVV10 single point of a slab in our DFT code, 3 runs (60 to 140 atoms): 65 to 294 s each on 16 vCPUs (AMD EPYC, Intel Xeon)."]}